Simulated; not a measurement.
{"series": "Guests in Mo₃Si, on the Si site", "what_changes": "the guest", "about": "These values are gathered from the members' own records, and the series may have further members that aren't given here. A pair of members is compared in the methods that have both. The methods disagree on it if two put it in opposite orders, each by more than any stated margin, and it's otherwise too close to tell if one is within that margin. Signs are counted likewise. A percentage is null where the mean size is within the margin. Agreement between methods doesn't show that they're right.", "quantities": [{"quantity": "the solution energy from the guest's element, with the replaced atom going to its own pure element, in eV", "methods_and_checks": ["Calculated in the DFT code at 0 K, at r²SCAN's structures, which began from a learned potential's search. The other methods are single points. These solution energies haven't been checked against measurements."], "members": [{"member": "Li", "r²SCAN": 2.11, "PBEsol": 2.22, "RPBE": 1.96, "optB86b-vdW": 1.97}, {"member": "Be", "r²SCAN": 0.91, "PBEsol": 1.08, "RPBE": 0.84, "optB86b-vdW": 0.88}, {"member": "Na", "r²SCAN": 4.79, "PBEsol": 4.98, "RPBE": 4.76, "optB86b-vdW": 4.59}, {"member": "Al", "r²SCAN": 0.22, "PBEsol": 0.46, "RPBE": 0.24, "optB86b-vdW": 0.25}, {"member": "K", "r²SCAN": 9.17, "PBEsol": 8.92, "RPBE": 9.03, "optB86b-vdW": 8.48}, {"member": "Ca", "r²SCAN": 5.32, "PBEsol": 5.23, "RPBE": 5.16, "optB86b-vdW": 4.79}, {"member": "Sc", "r²SCAN": 2.22, "PBEsol": 2.33, "RPBE": 2.14, "optB86b-vdW": 1.98}, {"member": "Ti", "r²SCAN": 1.25, "PBEsol": 1.42, "RPBE": 1.18, "optB86b-vdW": 1.14}, {"member": "V", "r²SCAN": 1.51, "PBEsol": 1.7, "RPBE": 1.39, "optB86b-vdW": 1.44}, {"member": "Cr", "r²SCAN": 2.08, "PBEsol": 2.22, "RPBE": 1.87, "optB86b-vdW": 1.96}, {"member": "Mn", "r²SCAN": 1.4, "PBEsol": 1.81, "RPBE": 1.4, "optB86b-vdW": 1.52}, {"member": "Fe", "r²SCAN": 1.66, "PBEsol": 1.76, "RPBE": 1.49, "optB86b-vdW": 1.53}, {"member": "Co", "r²SCAN": 1.68, "PBEsol": 1.62, "RPBE": 1.43, "optB86b-vdW": 1.42}, {"member": "Ni", "r²SCAN": 1.24, "PBEsol": 1.26, "RPBE": 1.07, "optB86b-vdW": 1.05}, {"member": "Cu", "r²SCAN": 1.5, "PBEsol": 1.6, "RPBE": 1.43, "optB86b-vdW": 1.4}, {"member": "Zn", "r²SCAN": 1.11, "PBEsol": 1.26, "RPBE": 1.15, "optB86b-vdW": 1.07}, {"member": "Ga", "r²SCAN": 0.52, "PBEsol": 0.65, "RPBE": 0.6, "optB86b-vdW": 0.53}, {"member": "Ge", "r²SCAN": 0.7, "PBEsol": 0.68, "RPBE": 0.7, "optB86b-vdW": 0.61}, {"member": "Y", "r²SCAN": 4.55, "PBEsol": 4.48, "RPBE": 4.28, "optB86b-vdW": 4.1}, {"member": "Zr", "r²SCAN": 2.7, "PBEsol": 2.78, "RPBE": 2.48, "optB86b-vdW": 2.44}, {"member": "Nb", "r²SCAN": 2.28, "PBEsol": 2.43, "RPBE": 2.08, "optB86b-vdW": 2.13}, {"member": "Ru", "r²SCAN": 1.85, "PBEsol": 1.96, "RPBE": 1.67, "optB86b-vdW": 1.72}, {"member": "Rh", "r²SCAN": 1.32, "PBEsol": 1.41, "RPBE": 1.19, "optB86b-vdW": 1.19}, {"member": "Pd", "r²SCAN": 1.54, "PBEsol": 1.53, "RPBE": 1.42, "optB86b-vdW": 1.35}, {"member": "Ag", "r²SCAN": 2.81, "PBEsol": 2.72, "RPBE": 2.69, "optB86b-vdW": 2.55}, {"member": "Cd", "r²SCAN": 2.69, "PBEsol": 2.71, "RPBE": 2.72, "optB86b-vdW": 2.52}, {"member": "In", "r²SCAN": 2.11, "PBEsol": 2.25, "RPBE": 2.26, "optB86b-vdW": 2.09}, {"member": "Sn", "r²SCAN": 1.74, "PBEsol": 1.86, "RPBE": 1.79, "optB86b-vdW": 1.72}, {"member": "Sb", "r²SCAN": 1.96, "PBEsol": 1.97, "RPBE": 1.96, "optB86b-vdW": 1.9}, {"member": "La", "r²SCAN": 6.66, "PBEsol": 6.33, "RPBE": 6.22, "optB86b-vdW": 6.05}, {"member": "Hf", "r²SCAN": 2.24, "PBEsol": 2.38, "RPBE": 2.13, "optB86b-vdW": 2.06}, {"member": "Ta", "r²SCAN": 2.0, "PBEsol": 2.17, "RPBE": 1.84, "optB86b-vdW": 1.87}, {"member": "W", "r²SCAN": 2.39, "PBEsol": 2.48, "RPBE": 2.14, "optB86b-vdW": 2.19}, {"member": "Re", "r²SCAN": 2.03, "PBEsol": 2.18, "RPBE": 1.85, "optB86b-vdW": 1.91}, {"member": "Os", "r²SCAN": 1.87, "PBEsol": 2.01, "RPBE": 1.69, "optB86b-vdW": 1.74}, {"member": "Ir", "r²SCAN": 1.11, "PBEsol": 1.26, "RPBE": 0.99, "optB86b-vdW": 1.02}, {"member": "Pt", "r²SCAN": 0.85, "PBEsol": 0.97, "RPBE": 0.78, "optB86b-vdW": 0.77}, {"member": "Au", "r²SCAN": 1.99, "PBEsol": 1.97, "RPBE": 1.89, "optB86b-vdW": 1.81}, {"member": "Bi", "r²SCAN": 3.84, "PBEsol": 3.75, "RPBE": 3.77, "optB86b-vdW": 3.63}], "agreement": {"margin": 0.05, "all methods": {"on_each_member's_sign": {"agree": 39, "disagree": 0}, "on_each_pair's_order": {"agree": 681, "disagree": 18, "too_close_to_tell": 42}}, "PBEsol against r²SCAN": {"on_each_member's_sign": {"agree": 39, "disagree": 0}, "on_each_pair's_order": {"agree": 700, "disagree": 6, "too_close_to_tell": 35}, "mean_difference": 0.0738, "mean_absolute_difference_as_percent_of_the_mean_size": 5.5, "mean_absolute_difference_in_changes_between_members_as_percent_of_their_mean_size": 8.5}, "RPBE against r²SCAN": {"on_each_member's_sign": {"agree": 39, "disagree": 0}, "on_each_pair's_order": {"agree": 695, "disagree": 10, "too_close_to_tell": 36}, "mean_difference": -0.109, "mean_absolute_difference_as_percent_of_the_mean_size": 5.5, "mean_absolute_difference_in_changes_between_members_as_percent_of_their_mean_size": 7.6}, "optB86b-vdW against r²SCAN": {"on_each_member's_sign": {"agree": 39, "disagree": 0}, "on_each_pair's_order": {"agree": 703, "disagree": 5, "too_close_to_tell": 33}, "mean_difference": -0.168, "mean_absolute_difference_as_percent_of_the_mean_size": 7.6, "mean_absolute_difference_in_changes_between_members_as_percent_of_their_mean_size": 10.0}}}]}